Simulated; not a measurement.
{"series": "Adsorbed atoms at the step along [011] on Cu(100)", "what_changes": "the guest", "about": "These values are gathered from the members' own records, and the series may have further members that aren't given here. A pair of members is compared in the methods that have both. The methods disagree on it if two put it in opposite orders, each by more than any stated margin, and it's otherwise too close to tell if one is within that margin. Signs are counted likewise. A percentage is null where the mean size is within the margin. Agreement between methods doesn't show that they're right.", "quantities": [{"quantity": "the binding to the step, in eV", "methods_and_checks": [{"for": ["B", "Br", "Cl", "F", "H", "I", "N", "O", "P", "S"], "about": "Single points in VASP on PBEsol's structures, each stretched to the method's own bulk lattice, at 0 K and with no reconstruction. The k-mesh is about 1.4 times as dense each way as our usual one. The method missed our check of whether guests gather at steps: r²SCAN+rVV10 matched 27 of 29 observations on our usual k-mesh, but so does always guessing steps. The cell's size is the largest numerical error that we found. In PBEsol tests of guests on Cu, Mo and Ru, terraces about 1.5 times as wide moved the binding by 0.01 to 0.12 eV, which is 5 to 40% of those over 0.1 eV."}, {"for": ["Si"], "about": "Single points in VASP on PBEsol's structures, each stretched to the method's own bulk lattice, at 0 K and with no reconstruction. The method missed our check of whether guests gather at steps: r²SCAN+rVV10 matched 27 of 29 observations on our usual k-mesh, but so does always guessing steps. The cell's size is the largest numerical error that we found. In PBEsol tests of guests on Cu, Mo and Ru, terraces about 1.5 times as wide moved the binding by 0.01 to 0.12 eV, which is 5 to 40% of those over 0.1 eV."}], "members": [{"member": "B", "r²SCAN+rVV10": 0.06, "PBEsol": 0.06, "RPBE": 0.0}, {"member": "Br", "PBEsol": 0.05, "RPBE": 0.18}, {"member": "Cl", "r²SCAN+rVV10": 0.12, "PBEsol": 0.13, "RPBE": 0.28}, {"member": "F", "r²SCAN+rVV10": 0.25, "PBEsol": 0.3, "RPBE": 0.29}, {"member": "H", "r²SCAN+rVV10": 0.09, "PBEsol": 0.06, "RPBE": 0.1}, {"member": "I", "PBEsol": 0.05, "RPBE": 0.07}, {"member": "N", "note": "The binding is unusually sensitive to the k-mesh.", "PBEsol": -0.01}, {"member": "O", "note": "The binding is unusually sensitive to the k-mesh.", "RPBE": 0.01}, {"member": "P", "r²SCAN+rVV10": 0.11, "PBEsol": 0.13}, {"member": "S", "note": "The binding is unusually sensitive to the k-mesh."}, {"member": "Si", "r²SCAN+rVV10": 0.36, "PBEsol": 0.38, "RPBE": 0.29}]}]}